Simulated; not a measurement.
{"material": "amorphous Si₆₄Al₃₆ oxide", "family": "silicate, aluminate and oxynitride glasses", "design": {"Al": 36, "Mg": 0, "Sr": 0, "La": 0, "Y": 0, "Sc": 0, "Ta": 0, "Ti": 0, "nitrogen": 0}, "nominal_atomic_percent": {"Si": 22.7, "Al": 12.77, "O": 64.54}, "method": "One small cell of this glass, which a learned potential quenched from the melt. r²SCAN in the DFT code relaxed the atoms without spin, in a cell whose volume the potential had set, and HSE06 was run on the result. A gap lies between a cell's highest filled and lowest empty levels at Γ, so tail and defect states count. The formation energy is from the elements' crystals and O₂ and N₂ molecules, with no correction. The quench is many orders of magnitude faster than any real melt's, and the glass has no hydrogen or pores, so a deposited film may be denser or lighter. This composition may crystallise or unmix when it is really melted.", "check_against_measurements": "None of these values has been checked against measurements.", "atoms_in_the_cell": {"Al": 10, "O": 51, "Si": 18}, "shows_crystalline_order": false, "formation_energy_ev_per_atom": -2.931, "r2scan_gap_ev": 4.477, "hse06_gap_ev": 5.555, "relaxation": {"converged": true, "steps": 5, "energy_change_ev": -0.086, "largest_force_left_ev_per_angstrom": 0.026}, "structure_from_the_learned_potential": {"cubic_cell_side_angstrom": 10.375, "positions_angstrom": {"Al": [[2.995, 6.189, 7.924], [8.081, 4.78, 10.335], [8.463, 10.189, 10.261], [4.85, 8.328, 6.684], [10.191, 6.352, 8.189], [8.523, 0.685, 3.119], [9.751, 4.94, 2.733], [3.753, 1.611, 3.903], [4.683, 2.236, 6.877], [1.739, 3.171, 1.574]], "O": [[1.098, 10.079, 2.104], [9.982, 1.575, 3.355], [2.265, 1.971, 2.872], [4.166, 5.805, 9.14], [3.338, 1.549, 5.74], [8.387, 1.116, 1.232], [4.653, 9.387, 8.079], [3.983, 2.415, 8.451], [1.402, 0.351, 4.716], [5.059, 2.7, 3.76], [7.935, 9.604, 6.301], [2.713, 3.617, 0.204], [1.405, 5.136, 5.359], [3.584, 4.664, 4.017], [1.384, 0.266, 7.333], [6.366, 9.307, 2.482], [7.309, 0.904, 4.328], [4.441, 7.827, 3.438], [8.482, 3.162, 9.76], [9.251, 6.163, 9.855], [10.131, 4.785, 7.394], [9.177, 7.576, 7.511], [1.449, 6.778, 8.372], [6.191, 5.129, 4.237], [1.984, 10.254, 9.967], [1.361, 2.212, 8.892], [2.223, 6.634, 3.133], [4.964, 3.784, 6.153], [6.505, 7.924, 7.606], [3.781, 7.027, 6.599], [6.491, 5.36, 0.036], [7.529, 7.062, 5.475], [8.717, 4.007, 1.605], [0.311, 2.454, 0.947], [8.838, 9.341, 3.153], [5.602, 9.322, 5.202], [9.921, 6.471, 1.959], [4.327, 6.19, 1.383], [0.513, 8.243, 0.257], [2.929, 8.406, 1.301], [4.136, 0.073, 3.308], [7.001, 9.924, 9.424], [0.983, 2.649, 6.139], [8.858, 5.142, 4.177], [9.847, 0.286, 9.334], [6.019, 1.151, 6.657], [8.411, 8.432, 0.83], [7.434, 6.961, 2.886], [2.341, 4.322, 7.769], [5.607, 7.811, 10.129], [1.122, 4.367, 2.836]], "Si": [[1.041, 4.199, 6.661], [1.728, 1.198, 6.065], [0.991, 0.628, 8.9], [5.012, 4.089, 4.586], [5.911, 8.863, 8.954], [2.11, 5.237, 3.911], [7.523, 6.014, 4.236], [7.751, 8.45, 2.418], [1.662, 9.254, 0.818], [5.127, 9.257, 3.552], [5.138, 6.239, 10.326], [9.683, 7.29, 0.645], [6.79, 0.2, 5.656], [1.026, 0.858, 3.214], [9.117, 2.583, 0.752], [7.912, 8.019, 6.698], [2.686, 3.149, 9.022], [3.476, 7.231, 2.272]]}}, "structure_relaxed_by_dft": {"cubic_cell_side_angstrom": 10.375, "positions_angstrom": {"Al": [[3.003, 6.212, 7.921], [8.082, 4.763, 10.334], [8.452, 10.211, 10.243], [4.834, 8.31, 6.696], [10.206, 6.356, 8.159], [8.508, 0.667, 3.126], [9.74, 4.948, 2.746], [3.765, 1.613, 3.893], [4.691, 2.246, 6.891], [1.752, 3.174, 1.569]], "O": [[1.085, 10.079, 2.103], [9.965, 1.557, 3.379], [2.256, 1.967, 2.872], [4.182, 5.839, 9.135], [3.353, 1.543, 5.732], [8.4, 1.119, 1.233], [4.623, 9.354, 8.1], [3.967, 2.41, 8.456], [1.408, 0.348, 4.719], [5.085, 2.685, 3.758], [7.932, 9.603, 6.283], [2.708, 3.63, 0.196], [1.415, 5.144, 5.367], [3.576, 4.62, 3.992], [1.398, 0.266, 7.342], [6.375, 9.3, 2.488], [7.277, 0.895, 4.311], [4.45, 7.825, 3.432], [8.496, 3.149, 9.756], [9.281, 6.146, 9.858], [10.124, 4.786, 7.372], [9.155, 7.585, 7.539], [1.453, 6.792, 8.36], [6.178, 5.128, 4.232], [1.984, 10.254, 9.969], [1.34, 2.224, 8.898], [2.235, 6.633, 3.13], [4.947, 3.792, 6.152], [6.485, 7.926, 7.602], [3.775, 7.01, 6.573], [6.508, 5.379, 0.037], [7.53, 7.071, 5.466], [8.741, 4.009, 1.6], [0.323, 2.442, 0.958], [8.839, 9.327, 3.169], [5.582, 9.324, 5.211], [9.901, 6.488, 1.975], [4.327, 6.195, 1.378], [0.514, 8.237, 0.264], [2.935, 8.408, 1.298], [4.142, 0.069, 3.298], [6.999, 9.939, 9.397], [1.009, 2.649, 6.137], [8.848, 5.141, 4.19], [9.854, 0.289, 9.342], [6.023, 1.157, 6.651], [8.409, 8.43, 0.827], [7.423, 6.947, 2.882], [2.334, 4.334, 7.777], [5.617, 7.829, 10.144], [1.114, 4.379, 2.834]], "Si": [[1.043, 4.194, 6.665], [1.746, 1.194, 6.067], [0.998, 0.638, 8.903], [5.017, 4.071, 4.581], [5.903, 8.871, 8.95], [2.119, 5.231, 3.92], [7.51, 6.017, 4.242], [7.756, 8.438, 2.424], [1.658, 9.256, 0.82], [5.137, 9.259, 3.555], [5.15, 6.254, 10.324], [9.679, 7.279, 0.641], [6.787, 0.201, 5.656], [1.014, 0.855, 3.227], [9.133, 2.586, 0.75], [7.899, 8.028, 6.71], [2.674, 3.158, 9.016], [3.484, 7.234, 2.271]]}}, "run_times": ["a learned potential's quench at 7 K/ps in LAMMPS, 4 melts to a run, 4 runs (398 to 403 atoms): 3,020 to 3,591 s each on 4 vCPUs (AMD EPYC, Intel Xeon).", "a learned potential's quench of 6 small cells in LAMMPS (79 atoms): 201 s on 4 vCPUs (Intel Xeon).", "r²SCAN relaxation, 6 runs (79 atoms): 16 to 26 s each on 16 vCPUs (AMD EPYC, Intel Xeon).", "r²SCAN single point, 6 runs (79 atoms): 4 to 8 s each on 16 vCPUs (AMD EPYC, Intel Xeon).", "HSE06 single point, 6 runs (79 atoms): 10 to 20 s each on 16 vCPUs (AMD EPYC, Intel Xeon)."]}